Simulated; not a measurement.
{"material": "Fm-3m ThP(100) on Pnma Ba₅P₄(010)", "family": "metals on semiconductors and insulators", "design": {"substrate": "Ba5P4", "film": "ThP", "fit": 1}, "method": "Our DFT code. r²SCAN+rVV10 with PAW at 480 eV and a dipole correction, on two stoichiometric slabs that meet at one interface, in vacuum. A metal's slab is about 12 Å thick, and another's about 18 to 22 Å, or less in the densest crystals. The learned potential PET-MAD, with D3, thins the strained film, relaxes each slab's far face, and searches the placings of a few stored endings. It moves a magnetic metal, and some other magnets, only as a whole, and those thin as a usual metal does. For up to three pairs of endings, DFT then relaxes up to 6 Å on each side of the interface, with the rest of the film rigid, and the same atoms of each slab alone. The values are those of the pair with the highest work of separation less the cost of its two cuts, which is the potential's less what the bare slabs gain in DFT. Band edges are the unstrained bulk crystals' in HSE06, plus spin–orbit shifts from r²SCAN in VASP where an element is as heavy as Cu (in a magnet, only with Se, Br, Te or I). They are lined up by the atoms' potentials in each slab's middle, and followed to the interface along any field there. Where a metal's carriers enter r²SCAN's own bands, they are read just behind the relaxed atoms. The crystals were relaxed once beforehand in VASP's r²SCAN+rVV10, and PET-MAD ranked their faces.", "check_against_measurements": {"summary": "The barriers were compared with published measurements on 249 pairs, whatever face was measured and with a pair's two barriers related by its measured gap, and were 0.45 eV off for electrons and 0.53 for holes (root mean square), with the largest misses on wide gaps. Their differences between two substrates under one metal beat predicting none, though for electrons only narrowly without the gaps of over 5 eV, but those between two metals on one substrate didn't: they were 0.44 eV off against 0.38, though 70% of those measured at 0.2 eV or more had the right sign. The works were compared with those of 62 pairs, mostly from liquid drops on ceramics or glass and then raised by 28% (the median by which the solid metals' calculated surface energies exceed their liquids' measured surface tensions), and were 0.76 J/m² too high on average, most of all on nitrides, SiC and diamond, and their differences were worse than predicting none (1.04 against 0.54 J/m²). The dipole is unchecked. Where two metals' barriers were calculated to differ by 0.65 eV or more, the measured difference was typically a third of that, so a ranking of metals is the calculation's, and may not hold in real contacts. The 25 electron barriers that were calculated at 0.6 eV or less, with 1.5 eV or more for holes, were 0.5 eV too low on average. About a fifth of the library was added after this comparison: most of its magnets, ordered alloys and semimetals, every crystal of over 24 atoms, and those with Pr, Nd or a noble gas. Eleven electron barriers with those metals, seven of them Cr's, were then 0.77 eV off, or 0.43 without Cr on BN, which was 2.2 eV too low. Three more were stopped unfinished.", "properties": {"electron barrier": {"bar": "missed, with an error in a change of substrate of 0.63 eV, against a bar of 0.40 and 1.31 for predicting no change", "least_change_taken_as_resolved": "0.65 eV"}, "hole barrier": {"bar": "missed, with an error in a change of substrate of 0.80 eV, against a bar of 0.40 and 1.71 for predicting no change", "least_change_taken_as_resolved": "0.8 eV"}}, "failed": {"a barrier's change between two metals on one substrate": "an error of 0.44 eV, against a bar of 0.40 and 0.38 for predicting no change", "work of separation": "an error in a change of 1.04 J/m², against a bar of 0.45 and 0.54 for predicting no change"}}, "known_limit": "Against measurements of liquid metals on crystals with a gap, this method's works of separation did worse than predicting no change. They are those of ideal, clean faces, and can be many times the measured ones, above all on diamond, SiC and nitrides.", "no_result": "The band edges of bulk Ba₅P₄ couldn't be calculated, so no DFT was run on the interface. The electrons did not reach self-consistency.", "run_times": ["structure search with the learned potential PET-MAD and D3 (86 atoms): 97 s on 16 vCPUs (AMD EPYC).", "r²SCAN+rVV10 potentials and edges of a bulk crystal in our DFT code (36 atoms): 35 s on 16 vCPUs (Intel Xeon).", "HSE06 band edges of a bulk crystal in our DFT code (36 atoms): 22 s on 60 vCPUs (AMD EPYC).", "a step, with no result: 1,760 s on 16 vCPUs (AMD EPYC)."]}